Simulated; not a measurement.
{"material": "amorphous Al₅₇Si₃₇La₆ oxynitride with 37% N", "family": "silicate, aluminate and oxynitride glasses", "design": {"Al": 57, "Mg": 0, "Sr": 0, "La": 6, "Y": 0, "Sc": 0, "Ta": 0, "Ti": 0, "nitrogen": 37}, "nominal_atomic_percent": {"Al": 23.54, "Si": 15.28, "La": 2.48, "O": 36.99, "N": 21.72}, "method": "One small cell of this glass, which a learned potential quenched from the melt. r²SCAN in the DFT code relaxed the atoms without spin, in a cell whose volume the potential had set, and HSE06 was run on the result. A gap lies between a cell's highest filled and lowest empty levels at Γ, so tail and defect states count. The formation energy is from the elements' crystals and O₂ and N₂ molecules, with no correction. The quench is many orders of magnitude faster than any real melt's, and the glass has no hydrogen or pores, so a deposited film may be denser or lighter. This composition may crystallise, unmix or lose nitrogen when it is really melted.", "check_against_measurements": "None of these values has been checked against measurements.", "atoms_in_the_cell": {"Al": 19, "La": 2, "N": 17, "O": 30, "Si": 12}, "shows_crystalline_order": false, "formation_energy_ev_per_atom": -2.37, "r2scan_gap_ev": 3.394, "hse06_gap_ev": 4.29, "relaxation": {"converged": true, "steps": 6, "energy_change_ev": -0.071, "largest_force_left_ev_per_angstrom": 0.044}, "structure_from_the_learned_potential": {"cubic_cell_side_angstrom": 9.863, "positions_angstrom": {"Al": [[1.735, 5.417, 1.023], [3.893, 5.09, 3.506], [4.414, 1.369, 7.976], [2.512, 2.765, 2.792], [0.471, 1.296, 0.318], [1.831, 8.717, 1.483], [7.23, 8.722, 0.834], [3.007, 6.384, 6.546], [5.186, 8.503, 6.261], [7.416, 1.833, 0.782], [4.77, 8.379, 1.468], [1.25, 4.233, 7.9], [2.336, 8.775, 8.966], [3.705, 3.859, 0.236], [5.493, 6.568, 8.771], [6.71, 4.568, 9.729], [5.684, 1.06, 3.041], [8.553, 2.791, 8.062], [8.006, 7.272, 4.961]], "La": [[6.388, 4.62, 6.004], [0.499, 5.287, 4.616]], "N": [[8.491, 5.868, 6.041], [8.611, 7.54, 1.073], [2.796, 0.441, 7.752], [1.944, 2.973, 6.75], [3.437, 9.306, 0.635], [3.636, 8.878, 5.267], [7.377, 4.957, 1.491], [2.903, 6.289, 4.617], [0.213, 1.906, 8.442], [0.692, 9.345, 0.045], [6.437, 2.428, 2.152], [4.284, 2.123, 9.659], [1.024, 0.36, 5.988], [3.083, 4.443, 1.963], [1.657, 7.148, 0.386], [1.916, 1.731, 1.313], [7.02, 5.691, 8.299]], "O": [[9.392, 7.163, 8.399], [5.819, 7.741, 0.193], [6.081, 9.388, 2.144], [8.178, 0.155, 6.218], [1.928, 8.557, 3.185], [6.409, 7.715, 5.377], [7.615, 0.311, 0.037], [8.278, 6.33, 3.509], [4.95, 5.022, 9.584], [1.468, 5.563, 6.812], [0.214, 5.372, 1.947], [9.113, 2.037, 1.522], [7.345, 2.979, 9.315], [4.016, 4.853, 6.558], [7.407, 2.489, 6.711], [6.157, 1.076, 4.71], [3.974, 1.389, 2.602], [0.867, 3.022, 3.528], [4.58, 7.25, 7.43], [4.63, 2.477, 6.608], [2.152, 7.937, 7.309], [4.246, 7.376, 2.775], [3.323, 3.493, 4.403], [2.111, 4.423, 9.412], [8.226, 3.526, 3.705], [9.405, 8.294, 4.777], [9.134, 0.963, 3.922], [5.681, 4.661, 3.674], [9.327, 4.445, 8.111], [5.706, 0.221, 7.15]], "Si": [[3.46, 1.166, 0.966], [9.301, 2.366, 3.147], [8.567, 6.081, 1.941], [8.587, 5.932, 7.706], [2.401, 9.282, 6.361], [0.044, 7.748, 9.837], [3.409, 3.397, 6.053], [1.382, 1.474, 7.29], [3.164, 7.827, 3.962], [6.825, 1.033, 6.155], [6.857, 3.922, 2.732], [9.442, 9.831, 5.19]]}}, "structure_relaxed_by_dft": {"cubic_cell_side_angstrom": 9.863, "positions_angstrom": {"Al": [[1.729, 5.395, 1.021], [3.911, 5.087, 3.496], [4.414, 1.368, 7.983], [2.504, 2.758, 2.79], [0.463, 1.293, 0.324], [1.826, 8.682, 1.485], [7.244, 8.727, 0.841], [2.988, 6.376, 6.544], [5.181, 8.498, 6.254], [7.405, 1.823, 0.793], [4.78, 8.394, 1.475], [1.242, 4.213, 7.902], [2.329, 8.781, 8.946], [3.705, 3.84, 0.232], [5.495, 6.571, 8.782], [6.722, 4.578, 9.734], [5.669, 1.088, 3.046], [8.555, 2.786, 8.085], [7.999, 7.274, 4.957]], "La": [[6.386, 4.615, 6.004], [0.516, 5.289, 4.6]], "N": [[8.469, 5.857, 6.033], [8.629, 7.549, 1.065], [2.794, 0.449, 7.746], [1.936, 2.974, 6.72], [3.425, 9.291, 0.632], [3.645, 8.887, 5.253], [7.376, 4.98, 1.496], [2.92, 6.282, 4.619], [0.231, 1.927, 8.447], [0.706, 9.347, 0.042], [6.391, 2.452, 2.119], [4.274, 2.101, 9.663], [1.018, 0.359, 5.992], [3.088, 4.433, 1.962], [1.647, 7.125, 0.38], [1.909, 1.747, 1.304], [7.03, 5.704, 8.307]], "O": [[9.408, 7.175, 8.371], [5.826, 7.747, 0.206], [6.089, 9.409, 2.149], [8.175, 0.154, 6.237], [1.92, 8.509, 3.185], [6.394, 7.713, 5.362], [7.618, 0.313, 0.029], [8.301, 6.347, 3.505], [4.956, 5.017, 9.594], [1.45, 5.557, 6.817], [0.213, 5.371, 1.948], [9.093, 2.025, 1.536], [7.348, 2.982, 9.333], [4.007, 4.853, 6.581], [7.41, 2.491, 6.729], [6.177, 1.118, 4.708], [3.957, 1.364, 2.592], [0.869, 3.011, 3.552], [4.574, 7.259, 7.445], [4.621, 2.475, 6.619], [2.154, 7.949, 7.286], [4.262, 7.381, 2.774], [3.356, 3.481, 4.405], [2.117, 4.407, 9.408], [8.218, 3.523, 3.697], [9.395, 8.301, 4.793], [9.117, 0.964, 3.937], [5.703, 4.669, 3.683], [9.318, 4.445, 8.114], [5.707, 0.216, 7.144]], "Si": [[3.44, 1.147, 0.964], [9.304, 2.362, 3.156], [8.578, 6.093, 1.939], [8.598, 5.939, 7.698], [2.413, 9.297, 6.346], [0.051, 7.751, 9.82], [3.413, 3.403, 6.054], [1.385, 1.483, 7.285], [3.179, 7.818, 3.953], [6.827, 1.04, 6.159], [6.859, 3.928, 2.722], [9.431, 9.834, 5.202]]}}, "run_times": ["a learned potential's quench at 7 K/ps in LAMMPS, 4 melts to a run, 4 runs (402 atoms): 4,159 to 4,541 s each on 4 vCPUs (AMD EPYC).", "a learned potential's quench of 6 small cells in LAMMPS (80 atoms): 299 s on 4 vCPUs (AMD EPYC).", "r²SCAN relaxation, 6 runs (80 to 82 atoms): 19 to 74 s each on 16 vCPUs (AMD EPYC, Intel Xeon).", "r²SCAN single point, 6 runs (80 to 82 atoms): 5 to 21 s each on 16 vCPUs (AMD EPYC, Intel Xeon).", "HSE06 single point, 6 runs (80 to 82 atoms): 11 to 52 s each on 16 vCPUs (AMD EPYC, Intel Xeon)."]}